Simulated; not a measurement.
{"formula": "BiSbF8", "space_group": "P2_1/m", "property": "band gap", "method": {"name": "HSE06, without phonons or spin–orbit coupling, but for the values that name the coupling", "program": "dft", "known_error": "In our tests on 56 compounds of Tl, Pb or Bi, HSE06 without spin–orbit coupling missed the measured gap by 0.5 eV on average, and was usually too wide."}, "notes": ["The change that spin–orbit coupling makes to the gap is from HSE06 made self-consistent with it.", "In our tests on 16 gaps under 4 eV, HSE06 with the coupling was 0.2 eV narrower than measured on average, and it can be 1 eV narrower in an ionic crystal.", "Coordinates of k are in the reciprocal axes of the conventional cell."], "values": {"band_gap_eV": 5.19, "gap_type": "indirect", "valence_top_at": "Γ", "conduction_bottom_at": "zone-boundary point k = (0, 0, 0.5)", "least_direct_gap_eV": 5.29, "least_direct_gap_at": "zone-boundary point k = (0, 0, 0.5)", "band_gap_with_spin_orbit_eV": 4.94, "least_direct_gap_with_spin_orbit_eV": 5.04}, "structure": {"cell": {"a": 6.265, "b": 6.631, "c": 7.128, "beta": 105.08}, "sites": [["Bi", "2e", 0.0764, 0.25, 0.4198], ["Sb", "2e", 0.6901, 0.25, 0.8118], ["F", "2e", 0.446, 0.25, 0.9137], ["F", "2e", 0.506, 0.25, 0.5545], ["F", "2e", 0.8831, 0.25, 0.068], ["F", "2e", 0.9546, 0.25, 0.7208], ["F", "4f", 0.1954, 0.5309, 0.6088], ["F", "4f", 0.2868, 0.0341, 0.1986]], "relaxed_in": "r²SCAN+rVV10", "starting_structure": "a guess, made by putting other elements into another crystal's structure, and relaxing or resizing it with learned potentials"}, "ground_state": {"method": "r²SCAN+rVV10", "program": "dft", "energy_above_hull_meV_per_atom": 0, "band_gap_eV": 4.26, "band_gap_with_spin_orbit_eV": 4.05, "magnetic_order": "none"}, "notes_on_the_results": {"notes": ["The remaining notes are on the crystal's structure and ground state.", "The crystal's relaxation began in space group P-1 with 20 atoms in the primitive cell, and ended within 0.03 Å of the higher symmetry of space group P2_1/m.", "An estimate puts this formula's other structure higher. It rests on a stored DFT result in the DFT code's r²SCAN+D4, shifted by a fit to the scale of the DFT code's r²SCAN+rVV10. Only the shift depends on a structure that a learned potential relaxed."]}, "run_times": {"this_property": ["HSE06 single point with band energies (20 atoms, 3×3×3 k-mesh, bands at 8 k-points): 43 s on 16 vCPUs (AMD EPYC).", "HSE06 single point (20 atoms, 18 k-points): 15 s on 16 vCPUs (AMD EPYC).", "HSE06+SOC single point (20 atoms, 18 k-points): 98 s on 16 vCPUs (AMD EPYC).", "Together these used 42 vCPU-minutes."]}}